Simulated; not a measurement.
{"formula": "YPt4In6", "space_group": "I-42m", "property": "orbital make-up of the electronic states", "method": {"name": "r²SCAN, with Löwdin's projections of the states", "program": "our DFT code", "known_error": "In our tests on 61 crystals, our DFT code and VASP agreed within 0.05 eV on a centre and 1 point on a share nine times in ten, but another choice of orbitals often changes a share by 10 to 60% of itself, and typically moves a centre by 0.1 eV, or by 0.3 for an early metal's d and 0.7 for a metal's p."}, "notes": ["Our DFT code projects the states on free atoms' orbitals, made orthogonal by Löwdin's method, and our own script averages over energy, so counts and shares are approximate.", "A shell's centre is the mean energy of the middle 80% of its filled states, over all its element's atoms, and its marks are the means around their 10% and 90% points. Its count includes its share of the bonds, so a formally empty shell has one too.", "Energies are from the Fermi level, and states are counted down to −12 eV, or −17 for Y 4d, In 5s and In 5p. A shell may have gaps between its marks, so its centre is a mean and needn't be a level. Weight in a distant band can pull a mark far out, and the centre too.", "Densities of states are of both spins, and are converged to about 5%, except beside narrow peaks and in dips. Those at the Fermi level are averaged over about 0.1 eV, so beside a steep edge they take in its tail.", "The rest of the states lies in shells that aren't named, such as most elements' outer s, or in no orbital, as between the atoms. Most metals' empty p shells aren't projected on, so their neighbours' counts and shares take in part of that weight.", "The d shell of Y is wide enough to take in part of the neighbours' states, so its weight in the filled states and at the Fermi level can be too high.", "These states are calculated without spin–orbit coupling, which would split In 5p and Pt 5d."], "values": {"filled_shells": {"Y 4d": {"electrons_per_atom": 1.9, "centre_eV": -2.61, "lower_mark_eV": -6.1, "upper_mark_eV": -0.4}, "Pt 5d": {"electrons_per_atom": 9.0, "centre_eV": -3.52, "lower_mark_eV": -5.2, "upper_mark_eV": -2.2}, "In 5s": {"electrons_per_atom": 1.2, "centre_eV": -5.79, "lower_mark_eV": -8.5, "upper_mark_eV": -1.8}, "In 5p": {"electrons_per_atom": 2.0, "centre_eV": -3.28, "lower_mark_eV": -7.3, "upper_mark_eV": -0.5}}, "states_at_the_fermi_level_per_eV_per_atom": 0.18, "mean_states_per_eV_per_atom_in_ranges_from_the_fermi_level": {"−1.5 to 0 eV": 0.4, "−0.3 to 0 eV": 0.27, "0 to 0.3 eV": 0.17, "0 to 1.5 eV": 0.3}, "shares_at_the_fermi_level_percent": {"In 5p": 50, "Pt 5d": 26, "Y 4d": 11, "In 5s": 5, "the rest": 7}, "states_at_the_fermi_level_per_eV_per_atom_of_its_element": {"Y 4d": 0.23, "Pt 5d": 0.13, "In 5s": 0.018, "In 5p": 0.17}}, "structure": {"cell": {"a": 6.985, "c": 9.939}, "sites": [["Y", "2a", 0, 0, 0], ["Pt", "8i", 0.1868, 0.1868, 0.4278], ["In", "4c", 0, 0.5, 0], ["In", "8i", 0.166, 0.166, 0.7063]], "relaxed_in": "r²SCAN", "starting_structure": "a guess, made by putting other elements into a known structure and scaling its cell"}, "ground_state": {"method": "r²SCAN", "program": "our DFT code", "energy_above_hull_meV_per_atom": 53, "magnetic_order": "none"}, "notes_on_the_results": {"notes": ["Within 1.5 eV of the Fermi level the density of states, per eV and atom and averaged over about 0.1 eV, is highest (0.68) at −0.50 eV. It stays above half of that from −0.68 to −0.28 eV. Within 1.5 eV of the Fermi level it is lowest (0.17) at +0.10 eV."]}, "run_times": {"this_property": ["Our DFT code, r²SCAN single point with density of states (11 atoms, 7×7×7 k-mesh, 13×13×13 k-mesh for the density of states): 54 s on 16 vCPUs (AMD EPYC)."]}}